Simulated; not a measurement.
{"property": "local vibrational modes of a defect", "host": "diamond", "formula": "C", "defect": "Ge on a site of C paired with an interstitial C", "symbol": "Ge_C–C_i", "charge": "+1", "space_group_of_the_host": "Fd-3m", "series": ["Local modes of an interstitial C paired with another defect, in diamond", "Local modes of Ge_C–C_i in diamond, by charge", "Local modes of Ge_C–C_i(+1) across hosts"], "method": "Every value is calculated by DFT, and not measured, in the plane-wave PAW program VASP 6.6.1, and is in the meta-GGA r²SCAN unless it's under another method's name. The cell has 96 sites, on the lattice of r²SCAN in our DFT code, with one mean-value k-point, a cutoff of 500 eV and the PAW files C_GW_new and Ge_d. Its charge has a uniform background, and its forces no correction for that. Each run began with a rough one in PBEsol, from neutral atoms, whose mismatch in charge can set off a BRMIX warning there. The form and spin that it starts from were the lowest at this charge in HSE06, in a search of many sites, shapes and spins in our DFT code, on an earlier build, in which this charge is stable for some Fermi levels. That leaves out states whose carrier spreads into the host's bands. Such a search misses a lower form in about 4% of cases. r²SCAN relaxed that start, and moved the light atom (C#1) by ±0.02 Å along three axes. The other force constants began as the perfect supercell's in r²SCAN, with guessed springs for new bonds. Those that a local mode needs were then calculated, by further moves along it, until at least 95% of it lay along calculated moves. That analysis is by our own code. To compare methods, the screened hybrid HSE06 and the GGAs PBEsol and RPBE were each set to relax the defect in that cell, and to move it there along the highest of those modes, up to three (only the highest of a degenerate set), allowing for a small change in their shape. All keep that one lattice. Each method's own would change its values. There is no dispersion term, spin–orbit coupling, temperature or zero-point expansion of the lattice.", "lab_check": "For modes of heavier atoms, r²SCAN passed a check against 45 measured lines in semiconductors, with none in an oxide. It found no mode for one. Its harmonic values of the rest were 2.0% off on average and 9% at worst, and its changes between defects in one host were 8% off, with the right sign in 269 of the 270 that were over 3%. HSE06 was about 2% off, and PBEsol and RPBE 3 to 4% too low. Over both H and heavier atoms, 45 isotope shifts were 4.6% off. Most of the measured lines were read in abstracts, reviews and tables, and no mode in a gap of the host's bands was among them.", "known_error": "In 95 defects in oxides, nitrides and other crystals with wide gaps, a cell of about twice this size changed local modes by 0.5% on average and 2.6% at most, but for one that relaxed otherwise. A 2×2×2 k-mesh changed those of about 120 defects by 0.2% on average and 3% at most. Harder PAW files at 950 eV changed 115 defects' modes by 0.5% on average and 7% at most. Moving every atom changed three defects' by at most 0.2%. A mode near a band's edge can count as local in one cell and not in another, and one can be missed if it's weakly localised, above all in a gap, or if it lies mostly on a displaced neighbour. Under 1,000 cm⁻¹ HSE06's values, which come from its forces, are now and then rough. ", "definitions": "A local mode here lies outside the perfect crystal's phonon bands (over 1% above their top, or in a gap and 2.5% clear of them), and has at least 30% of its kinetic energy on the light atoms and their neighbours. The defect's other atoms may have modes of their own, which are given apart, and only where they were calculated and lie over 2% above the bands. The point group is that of the atoms within about 3 Å of the defect, to 0.05 Å. Modes that it makes degenerate are given as one, at their mean, since the cell's shape and its k-points can split them, and can lower the point group too. Wavenumbers are harmonic unless they're called anharmonic, and are for each element's commonest isotope. Whether a mode shows in infrared absorption or Raman scattering isn't calculated. A light atom's force constants and own wavenumbers are with every other atom held, along its three principal axes, and aren't lines of a spectrum. Its quartiles are those of the wavenumbers among which its kinetic energy along that axis is shared once all atoms move. Inside the host's bands these are rough, since they rest mostly on the perfect crystal's force constants, and are no sharp lines. A small v is a vacancy.", "structure_in_r²SCAN": {"shape": "One Ge lies on a 4-fold site of C, with 4 C at 1.77 to 1.81 Å. One C lies 0.66 Å from a 4-fold site of C, with 3 C at 1.30 to 1.39 Å. Those two atoms are 2.62 Å apart. Of the host's other atoms, these have drawn apart: C–C from 1.54 to 2.29 Å and C–C from 1.54 to 2.15 Å.", "point_group": "C1, but within 0.15 Å of Cs", "atoms_Å": {"C#1": "0.000 0.000 0.000", "C#2": "-0.175 1.273 -0.166", "C#3": "0.940 -0.429 0.875", "C#4": "-0.886 -0.622 -0.876", "Ge#5": "-1.792 0.651 -1.791", "C#6": "0.868 1.733 -1.031", "C#7": "-1.058 1.752 0.838"}, "largest_force_left_eV/Å": 0.005}, "electrons_in_r²SCAN": {"net_spin_μB": 1, "moments_in_the_atoms'_spheres_μB": {"C#2": 0.44, "C#4": 0.08}, "least_gap_within_one_spin_at_the_k_point_eV": 0.73, "energies_of_other_net_spins_above_it_unrelaxed_eV": {"3 μB": 1.45}}, "top_of_the_host's_phonon_bands_in_r²SCAN": "1349 cm⁻¹, from the force constants of a perfect cell of 216 sites.", "local_modes": [{"r²SCAN_wavenumber_cm⁻¹": 1880, "degeneracy": 1, "lies": "39% above the host's phonon bands", "motion": "It mainly stretches C#2–C#1.", "shares_of_its_kinetic_energy": {"C#1": 0.51, "C#2": 0.43, "C#3": 0.05}, "moves_for_a_longest_of_1": {"C#1": "0.32 -0.91 0.27", "C#2": "-0.11 0.90 -0.08", "C#3": "-0.22 0.08 -0.20", "C#4": "-0.06 0.00 -0.01", "C#7": "0.00 -0.05 -0.03"}, "changes_of_bonds_with_those_moves": {"C#1–C#2": 1.88, "C#1–C#3": -0.99}, "direction_of_C#1's_move": "25° from a ⟨100⟩ direction", "isotopes_in_r²SCAN": [{"change": "¹³C in place of ¹²C at C#1", "wavenumber_cm⁻¹": 1843, "shift_cm⁻¹": -37.0}, {"change": "¹³C in place of ¹²C at C#2", "wavenumber_cm⁻¹": 1850, "shift_cm⁻¹": -30.1}], "by_method_cm⁻¹": {"r²SCAN": 1880, "HSE06": 1888, "PBEsol": 1865, "RPBE": 1870}, "methods'_range_as_%_of_their_mean": 1.3}, {"r²SCAN_wavenumber_cm⁻¹": 1657, "degeneracy": 1, "lies": "23% above the host's phonon bands", "shares_of_its_kinetic_energy": {"C#1": 0.47, "C#3": 0.29, "C#4": 0.14, "C#2": 0.07}, "moves_for_a_longest_of_1": {"C#1": "-0.69 -0.35 -0.63", "C#2": "-0.08 0.37 -0.02", "C#3": "0.57 -0.16 0.51", "C#4": "0.37 0.20 0.35", "C#7": "0.02 -0.03 -0.04"}, "changes_of_bonds_with_those_moves": {"C#1–C#2": 0.54, "C#1–C#3": 1.55, "C#1–C#4": -1.54}, "direction_of_C#1's_move": "15° from a ⟨111⟩ direction", "isotopes_in_r²SCAN": [{"change": "¹³C in place of ¹²C at C#1", "wavenumber_cm⁻¹": 1627, "shift_cm⁻¹": -30.2}, {"change": "¹³C in place of ¹²C at C#3", "wavenumber_cm⁻¹": 1639, "shift_cm⁻¹": -18.0}], "by_method_cm⁻¹": {"r²SCAN": 1657, "HSE06": 1675, "PBEsol": 1649, "RPBE": 1652}, "methods'_range_as_%_of_their_mean": 1.5}, {"r²SCAN_wavenumber_cm⁻¹": 1471, "degeneracy": 1, "lies": "9% above the host's phonon bands", "motion": "It's mostly a motion of other atoms, with under a tenth of its kinetic energy on C#1.", "shares_of_its_kinetic_energy": {"C#2": 0.46, "C#7": 0.28, "C#6": 0.19}, "moves_for_a_longest_of_1": {"C#1": "0.02 0.08 0.03", "C#2": "-0.72 0.00 0.70", "C#4": "-0.16 -0.03 0.10", "C#6": "0.51 0.21 -0.34", "C#7": "0.48 -0.31 -0.54"}, "changes_of_bonds_with_those_moves": {"C#1–C#4": 0.11}, "by_method_cm⁻¹": {"r²SCAN": 1471, "HSE06": 1490, "PBEsol": 1471, "RPBE": 1472}, "methods'_range_as_%_of_their_mean": 1.3}], "modes_above_the_bands_on_the_defect's_other_atoms": [{"r²SCAN_wavenumber_cm⁻¹": 1406, "atom_with_the_largest_share": "C (36%), 3.2 Å from the nearest light atom, with C at 1.47 Å, C at 1.50 Å, C at 1.50 Å and C at 1.58 Å"}, {"r²SCAN_wavenumber_cm⁻¹": 1382, "atom_with_the_largest_share": "C (12%), 1.4 Å from the nearest light atom, with C at 1.39 Å, C at 1.47 Å, C at 1.48 Å and Ge at 1.81 Å"}], "light_atoms_in_r²SCAN": [{"atom": "C#1", "neighbours_Å": {"C#2": 1.296, "C#3": 1.354, "C#4": 1.393}, "principal_axes": [{"axis": "0.36 -0.89 0.28", "force_constant_eV/Å²": 93.6, "own_wavenumber_cm⁻¹": 1456, "quartiles_cm⁻¹": [650, 1880, 1880]}, {"axis": "0.66 0.45 0.60", "force_constant_eV/Å²": 71.5, "own_wavenumber_cm⁻¹": 1273, "quartiles_cm⁻¹": [630, 1340, 1660]}, {"axis": "-0.66 -0.03 0.75", "force_constant_eV/Å²": 24.4, "own_wavenumber_cm⁻¹": 743, "quartiles_cm⁻¹": [620, 740, 860]}]}], "bonds_by_method_Å": {"C#1–C#2": {"r²SCAN": 1.296, "HSE06": 1.297, "PBEsol": 1.303, "RPBE": 1.302}}, "host_crystal": {"primitive_cell_Å": ["0.0000 1.7799 -1.7799", "-1.7799 -1.7799 0.0000", "0.0000 1.7799 1.7799"], "supercell_matrices": {"96 sites": [[2, 4, 4], [0, 4, 1], [-2, 0, 3]]}}, "run_times": ["r²SCAN relaxation, force constants and local modes, in VASP, in the small cell (97 atoms): 2,926 s on 16 vCPUs (AMD EPYC).", "HSE06 relaxation and displacements, in VASP, in the small cell (97 atoms): 2,905 s on 32 vCPUs (AMD EPYC).", "PBEsol relaxation and displacements, in VASP, in the small cell (97 atoms): 634 s on 16 vCPUs (Intel Xeon).", "RPBE relaxation and displacements, in VASP, in the small cell (97 atoms): 717 s on 16 vCPUs (Intel Xeon).", "r²SCAN single point at another spin, in VASP, in the small cell (97 atoms): 88 s on 16 vCPUs (Intel Xeon)."]}